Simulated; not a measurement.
{"material": "F-43m GaP(110) on Fd-3m Si(110)", "family": "junctions of semiconductors and insulators", "design": {"substrate": "Si", "film": "GaP", "fit": 1}, "method": "One abrupt interface between two stoichiometric slabs in vacuum, at 0 K, with the film strained to the substrate. Indices are on the axes of each space group's standard setting. Each crystal was relaxed beforehand in r²SCAN+rVV10 in VASP. The learned potential PET-MAD ranked its faces and endings, and with D3 chose the arrangement, and but for magnetic metals and some other magnets set the film's thinning and inner displacements and each slab's far face, which DFT holds as they are. r²SCAN+rVV10 in our DFT code (PAW, 480 eV, dipole correction) relaxed up to 6 Å on each side of the interface, and the same atoms of each slab alone, for up to three pairs of endings. The values are those of the pair with the highest work of separation less the cost of its two cuts, which is the potential's less what the bare slabs gain in DFT. Band edges are those of the unstrained bulk crystals in HSE06, plus any spin–orbit shift from r²SCAN in VASP, lined up by the atoms' potentials in each slab's middle, and followed to the interface along any field there.", "check_against_measurements": {"summary": "The valence offsets were compared with published measurements on 103 pairs, whatever face was measured, and the conduction offsets on 40, many of them derived from measured gaps. They were 0.91 and 0.93 eV off (root mean square). Half of the valence offsets were within 0.38 eV, but 19 missed by over 1 eV, and the worst by 3.9 eV. Sorted afterwards, those with a face that is said to be made neutral by a partly filled plane, or with a warning of a field, did no better than predicting no change, and those with a gap of over 6 eV were about 1.2 eV off. The work and the dipole are unchecked. About a fifth of the library was added after this comparison: most of its magnets, ordered alloys and semimetals, every crystal of over 24 atoms, and those with Pr, Nd or a noble gas.", "properties": {"valence offset": {"bar": "missed, with a mean error in a change of 0.92 eV, against a bar of 0.35 and 1.76 for predicting no change", "least_change_taken_as_resolved": "0.95 eV"}, "conduction offset": {"bar": "missed, with a mean error in a change of 0.70 eV, against a bar of 0.35 and 1.42 for predicting no change", "least_change_taken_as_resolved": "0.95 eV"}}}, "known_limit": "Our DFT code often warns that a k-mesh, which is shifted off Γ, lacks the crystal's symmetry. For 107 bulk crystals with that warning, the HSE06 gaps were within 0.1 eV of VASP's. Its effect on the slabs is untested.", "warnings": ["Nothing tests how far the two crystals would react in time, or whether this interface could be grown. Other faces, endings or oxygen contents can give very different values."], "caution": "Some of these results are doubtful; see the notes after them.", "substrate": {"formula": "Si", "space_group": "Fd-3m", "lattice_lengths_A": [5.431, 5.431, 5.431], "face": "(110)", "cells_in_the_ending": 1, "outer_planes_before_relaxing": "Si₂, Si₂ at 1.9 Å", "hse06_gap_eV": 1.12, "r2scan_rvv10_gap_without_spin_orbit_coupling_eV": 0.72, "spin_orbit_coupling_included": false, "bare_ionisation_energy_eV": 5.51, "bare_electron_affinity_eV": 4.39}, "film": {"formula": "GaP", "space_group": "F-43m", "lattice_lengths_A": [5.434, 5.434, 5.434], "face": "(110)", "cells_in_the_ending": 1, "outer_planes_before_relaxing": "GaP, GaP at 1.9 Å", "on_the_relaxed_bare_face": "each element's outermost atom lies at a depth of 0.0 Å for P and 0.6 Å for Ga", "note": "The lattice lengths are the unstrained crystal's, and the bare levels the strained film's.", "hse06_gap_eV": 2.21, "r2scan_rvv10_gap_without_spin_orbit_coupling_eV": 1.79, "spin_orbit_coupling_included": true, "bare_ionisation_energy_eV": 5.74, "bare_electron_affinity_eV": 3.53}, "fit": "1 cell of GaP(110) on 1 of Si(110), with [1-10] along [1-10], in 20.9 Å² and 46 atoms; the film is strained by −0.1% and −0.1% in the plane and +0.2% along its normal", "values": {"valence_offset_eV": -0.39, "conduction_offset_eV": 0.71, "work_of_separation_J_per_m2": 2.81, "shortest_distance_across_A": 2.27, "interface_dipole_eV": -0.16, "alignment": "straddling (type I), with the lower conduction edge in Si and the higher valence edge in Si"}, "standard_errors": {}, "definitions": {"valence_offset_eV": "The film's valence edge less the substrate's.", "conduction_offset_eV": "The film's conduction edge less the substrate's.", "work_of_separation_J_per_m2": "The energy to part the interface into two relaxed slabs, with the film still strained.", "shortest_distance_across_A": "The shortest distance between an atom of the substrate and one of the film.", "interface_dipole_eV": "How far joining raises the film's levels against the substrate's, from where a common vacuum level puts them."}, "search": ["the learned potential PET-MAD, with D3's dispersion, relaxed 32 placings, and has a work of separation of 2.82 J/m² for this one", "Si ends, before relaxing and in one cell of its face, in Si₂, Si₂ at 1.9 Å", "GaP ends, before relaxing and in one cell of its face, in GaP, GaP at 1.9 Å", "the far face of Si, away from the interface, is capped with hydrogen, which the count of atoms includes"], "other_endings": [], "bonding": "shortest distance across 2.27 Å (P–Si, the film's atom first); contacts within 1.17 times their covalent radii and 0.7 Å of both atoms' shortest: P–Si 4.8 per nm² at 2.27 Å, Ga–Si 4.8 per nm² at 2.39 Å", "structure": {"cell_A": [[3.84, 0.0, 0.0], [0.0, 5.431, 0.0], [0.0, 0.0, 56.0]], "symbols": "Si Si Si Si Si Si Si Si Si Si Si Si Si Si Si Si Si Si Si Si Si Si Si Si H H Ga P Ga P Ga P Ga P Ga P Ga P Ga P Ga P Ga P Ga P", "substrate_atoms": 26, "positions_from_the_learned_potential_A": [[0.01, 1.35, 8.37], [1.93, 0.02, 8.37], [1.93, 4.08, 10.27], [0.01, 2.72, 10.27], [0.0, 1.36, 12.18], [1.92, 0.0, 12.18], [1.92, 4.07, 14.1], [0.0, 2.72, 14.1], [0.0, 1.36, 16.02], [1.92, 0.0, 16.02], [1.92, 4.07, 17.94], [0.0, 2.72, 17.94], [0.0, 1.36, 19.86], [1.92, 0.0, 19.86], [1.92, 4.07, 21.78], [0.0, 2.72, 21.78], [0.0, 1.36, 23.7], [1.92, 0.0, 23.7], [1.92, 4.07, 25.6], [3.84, 2.71, 25.62], [3.83, 1.34, 27.54], [1.91, 5.42, 27.51], [1.91, 4.1, 29.44], [3.83, 2.75, 29.44], [0.01, 2.22, 7.15], [1.93, 4.58, 7.15], [3.82, 3.31, 48.25], [1.9, 4.45, 48.85], [1.91, 0.22, 46.8], [3.83, 1.57, 46.71], [3.82, 2.94, 44.78], [1.9, 4.31, 44.82], [1.9, 0.21, 42.88], [3.82, 1.57, 42.88], [3.82, 2.93, 40.96], [1.9, 4.29, 40.96], [1.9, 0.21, 39.03], [3.82, 1.57, 39.03], [3.82, 2.93, 37.11], [1.9, 4.29, 37.11], [1.9, 0.22, 35.2], [3.82, 1.57, 35.18], [3.83, 2.94, 33.27], [1.91, 4.29, 33.29], [1.91, 0.14, 31.32], [3.83, 1.54, 31.36]], "relaxed_positions_A": [[0.01, 1.35, 8.37], [1.93, 0.02, 8.37], [1.93, 4.08, 10.27], [0.01, 2.72, 10.27], [0.0, 1.36, 12.18], [1.92, 0.0, 12.18], [1.92, 4.07, 14.1], [0.0, 2.72, 14.1], [0.0, 1.36, 16.02], [1.92, 0.0, 16.02], [1.92, 4.07, 17.94], [0.0, 2.72, 17.94], [0.0, 1.36, 19.86], [1.92, 0.0, 19.86], [1.92, 4.07, 21.78], [0.0, 2.72, 21.78], [0.0, 1.36, 23.7], [1.92, 0.0, 23.7], [1.92, 4.07, 25.6], [3.84, 2.71, 25.62], [3.83, 1.34, 27.54], [1.91, 5.42, 27.51], [1.91, 4.1, 29.44], [3.83, 2.75, 29.44], [0.01, 2.22, 7.15], [1.93, 4.58, 7.15], [3.82, 3.31, 48.25], [1.9, 4.45, 48.85], [1.91, 0.22, 46.8], [3.83, 1.57, 46.71], [3.82, 2.94, 44.78], [1.9, 4.31, 44.82], [1.9, 0.21, 42.88], [3.82, 1.57, 42.88], [3.82, 2.93, 40.96], [1.9, 4.29, 40.96], [1.9, 0.21, 39.03], [3.82, 1.57, 39.03], [3.82, 2.93, 37.11], [1.9, 4.29, 37.11], [1.9, 0.22, 35.2], [3.82, 1.57, 35.18], [3.83, 2.94, 33.27], [1.91, 4.29, 33.29], [1.91, 0.14, 31.32], [3.83, 1.54, 31.36]], "largest_force_eV_per_A": 0.079}, "notes_on_the_results": {"warnings": ["Alone, the slab of Si has states deep in its gap, as a face that isn't fully reconstructed does. Its bare levels, the dipole and the work may therefore be far from a real surface's, and so may the line-up where the crystals hardly bond."]}, "run_times": ["structure search with the learned potential PET-MAD and D3 (46 atoms): 103 s on 16 vCPUs (AMD EPYC).", "r²SCAN+rVV10 potentials and edges of a bulk crystal in our DFT code, 2 runs (2 atoms): 3 to 5 s each on 16 vCPUs (AMD EPYC, Intel Xeon).", "HSE06 band edges of a bulk crystal in our DFT code, 2 runs (2 atoms): 6 to 8 s each on 16 vCPUs (Intel Xeon).", "r²SCAN+rVV10 relaxation of a slab in our DFT code, 3 runs (20 to 46 atoms): 9 to 36 s each on 16 vCPUs (AMD EPYC).", "r²SCAN+rVV10 single point of a slab in our DFT code, 3 runs (20 to 46 atoms): 8 to 23 s each on 16 vCPUs (AMD EPYC)."]}